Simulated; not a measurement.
{"film": "amorphous Ga–Zn oxide (Ga:Zn = 2:1)", "defect": "one added Cl", "series": "Added Cl atoms in amorphous Ga–Zn oxide (Ga:Zn = 2:1), from site to site", "method": "Plane-wave PAW DFT in our DFT code, at the one k-point (¼, ¼, ¼) and at the film's own fixed lattice. r²SCAN found the structures, with the middle of a smooth cutoff at 330 eV in the searches and then at 540 eV. HSE06, DD-PBE0 and HISS are single points at those structures, at 510 eV. DD-PBE0 has 1/ε∞ = 0.313 of exact exchange, by the film's calculated ε∞, and HISS is a double range-separated hybrid. An even number of electrons was relaxed without spin, and then tested for a lower magnetic state in r²SCAN, but not in the hybrids. \"HSE06, relaxed\" is no single point, but has each structure converged again in HSE06. At each charge DFT relaxed starting structures about the site. Where a first round of those gave a form of the wanted sort, with an even number of electrons, a learned potential proposed more. The lowest form of that sort was taken, which needn't be the lowest in the cell. Where hops were searched, it then settled, step by step, into any lower minimum that it reaches with its charge kept, either over less than 0.2 eV or, if that minimum is no hop away, by a way no higher than its lowest hop. The film wasn't annealed about it. Only the ion Cl⁻ was searched, between the film's atoms or in the place of an O that it pushes out. The first starts lay within about 3.5 Å of the chosen O, and were followed wherever they relaxed to. A hop moves the defect by over 1.5 Å, or changes which anions are bonded to each other. It keeps its charge all the way, and in r²SCAN has a barrier back of at least 0.15 eV. Ways on which the charge leaves for a band weren't aimed at, and don't count. A move of under 2.5 Å counts only if the ion both loses a metal and gains one. Changing places with an O was hardly searched. A hop may only cross the void that it's in, and leaving that can take several times as much, so the lowest doesn't show how mobile it is. A hop's barrier is r²SCAN's highest saddle over the start, with no zero-point energy or correction for images. Where it has several, those within 0.1 eV of that one were tested too, and some lower ones, as where its prefactor is large. Its rate adds the waiting time over any of them that lengthens the wait by a quarter or more in some method. An untested one may still be the slowest. A rate is along that one way, and counts no time in any minimum but the start. A hop's end may fall further. A single hop may be undone, so these aren't the activation energies of diffusion. Climbing-image nudged elastic bands (NEBs) ran towards the likeliest neighbouring minima. A saddle was sought at each hump, and any that converged was relaxed down both sides, until saddles, or NEBs with no hump, joined the two ends, or a few rounds had run. The lowest hops found are given, with each sort of end in turn. Rates are from harmonic transition-state theory with quantum modes and no thermal expansion, times Skodje and Truhlar's tunnelling factor for a parabolic barrier. A prefactor is one saddle's rate divided by exp(−barrier/kT), so it includes the zero-point energy, which the barrier leaves out. Every method's rate has r²SCAN's prefactor, in which any other mode within 15 cm⁻¹ of zero counts as 15. The modes are the whole cell's, at the lower cutoff. Structures and charges are r²SCAN's. A way that was still unjoined after a few rounds of NEBs was dropped, unless those put it under every joined hop, in which case more were run. In, Ga and Zn count as bonded to O, F or N within 2.65, 2.35 and 2.5 Å, and to Cl within 0.35 more. Two anions are bonded within 2.1 Å, or 2.3 with Cl. A metal's count of O leaves out an added O₂. Its bond to O is broken or made if it passes that length by 0.15 Å on both sides.", "film's_making": "The film is modelled by 8 cubic, periodic and stoichiometric cells of 168 atoms, with no surface and no hydrogen of their own. A learned potential cooled each from a melt, at 10 K/ps from 1,900 to 700 K, at no pressure. r²SCAN relaxed the cells to zero pressure, though a cube keeps a shear stress of about 1 GPa, and aged them: it put a vacancy (neutral, and +2) or a proton at each O, or a hydride beside each metal atom, relaxed, undid that and relaxed again, and kept any form that was over 0.04 eV lower with no O–O or metal–metal bond. A wider search can still find lower ones. A sputtered or ALD film isn't made so, and its structure may differ.", "known_errors": "At 14 sites of seven such defects in two compositions, r²SCAN's search was repeated with about twice the starts and paths. Two, of F and Cl in an O's place, found lower starts and hadn't ended. Of the others' 14 lowest barriers, eight stayed within 0.05 eV, and six fell, by 3 to 23%, so a lower hop is often missed. Converged again in cells four times as large, in r²SCAN at the lower cutoff, 13 barriers moved by 0.06 eV (root mean square; 4% of their mean), and one of them by about 20%. Another, which moves 26 atoms, didn't converge there. At the same structures, 94 r²SCAN barriers, none of them O₂'s, differed in VASP by 0.05 eV (root mean square; 4% of their mean), and the oxide ion's by 9%. Against the RPA at the same structures, 131 barriers of F, Cl, N₂ and the oxide ion differed by 8% in r²SCAN, 4% in HSE06, 5% in DD-PBE0 and 14% in HISS (root mean squares, over their mean of 1.3 eV). These defects' prefactors weren't tested, and nor was the harmonic approximation.", "lab_check": "We know of no measured barrier or rate that is surely this defect's, so these values are unchecked.", "cell": {"atoms": "Ga48 Zn24 O96", "side_Å": 12.69, "film's_density_g/cm³": 5.08}, "site": "cell 3, site 93, an O that was chosen at random, apart from its cell's others", "charges": [{"charge": "−1", "start": {"it_is": "a chloride ion", "its_anions": [{"atom": "Cl", "its_metals_(and_how_many_O_each_has)": "Ga at 2.29 Å (3 O), Ga at 2.60 Å (5 O)", "Bader_charge_e": -0.64}]}, "search": "21 relaxations at neighbouring places, 31 NEBs and 24 saddles, some of which may be the same", "hops": [{"hop": "Cl moves to another place", "its_move_Å": 2.21, "its_metals": {"kept": "none", "lost": "Ga2", "gained": "Ga2Zn"}, "saddles_on_the_way": 2, "film's_change": {"furthest_move": "O by 2.60 Å", "move_over_0.5_Å": "7 O, 1 Cl and 1 Ga", "bonds_broken": "3 Ga–O and 1 Zn–O", "bonds_made": "3 Ga–O and 2 Zn–O"}, "saddle": {"its_unstable_mode_moves_most": "Cl", "its_anions": [{"atom": "Cl", "its_metals_(and_how_many_O_each_has)": "Ga at 2.26 Å (4 O), Ga at 2.45 Å (4 O), Zn at 2.50 Å (5 O)", "Bader_charge_e": -0.67}], "atoms_within_3.5_Å_of_the_moving_Cl_xyz": "Cl 0.00 0.00 0.00; Ga -1.96 -1.12 0.04; Ga 1.50 1.69 -0.94; Zn 1.98 -1.36 0.67; O 0.43 2.57 0.76; O 2.66 0.19 -0.90; O -1.24 -2.29 -1.16; O -1.79 -1.25 1.92; O 1.70 -0.33 2.36; O 0.42 1.60 -2.43; Ga 0.91 1.40 2.43; O -3.02 0.27 -0.68; Ga -1.32 3.04 0.16; O 0.55 -2.96 1.40; O 2.03 -2.44 -1.08; Zn 0.28 -3.35 -0.60; O -0.91 1.27 3.11", "imaginary_wavenumber_cm⁻¹": 82}, "end": {"it_is": "a chloride ion", "its_anions": [{"atom": "Cl", "its_metals_(and_how_many_O_each_has)": "Ga at 2.29 Å (4 O), Zn at 2.37 Å (3 O), Ga at 2.66 Å (4 O)", "Bader_charge_e": -0.65}]}, "end_over_the_start_eV": {"r²SCAN": 1.47, "HSE06": 1.46, "DD-PBE0": 1.5, "HISS": 1.57, "HSE06, relaxed": 1.46}, "barrier_eV": {"r²SCAN": 1.7, "HSE06": 1.69, "DD-PBE0": 1.72, "HISS": 1.75, "HSE06, relaxed": 1.69}, "barrier's_range_across_methods": {"eV": 0.06, "percent_of_their_mean": 3}, "zero-point_change_eV": -0.03, "other_saddles_that_slow_it": [{"over_r²SCAN's_highest_eV": {"r²SCAN": -0.03, "HSE06": -0.05, "DD-PBE0": -0.05, "HISS": -0.05}, "imaginary_wavenumber_cm⁻¹": 79, "zero-point_change_eV": -0.04, "prefactor_THz": {"100 °C": 210.0, "250 °C": 200.0, "400 °C": 200.0}}], "rates": {"100 °C": {"prefactor_THz": 230.0, "log10_of_the_rate_per_second": {"r²SCAN": -8.7, "HSE06": -8.6, "DD-PBE0": -8.9, "HISS": -9.3, "HSE06, relaxed": -8.5}, "range_in_decades": 0.8}, "250 °C": {"prefactor_THz": 240.0, "log10_of_the_rate_per_second": {"r²SCAN": -2.2, "HSE06": -2.0, "DD-PBE0": -2.3, "HISS": -2.6, "HSE06, relaxed": -2.0}, "range_in_decades": 0.6}, "400 °C": {"prefactor_THz": 240.0, "log10_of_the_rate_per_second": {"r²SCAN": 1.5, "HSE06": 1.6, "DD-PBE0": 1.3, "HISS": 1.1, "HSE06, relaxed": 1.6}, "range_in_decades": 0.5}}, "notes": ["Its rates count the other saddle given too, while the barrier and the prefactor beside them are those of r²SCAN's highest alone. A height over it is from single points at both saddles, as the search left them, with spin tested only at a narrow gap. Relaxed HSE06 takes HSE06's."]}, {"hop": "Cl moves to another place", "its_move_Å": 2.51, "its_metals": {"kept": "Ga", "lost": "Ga", "gained": "GaZn"}, "saddles_on_the_way": 2, "film's_change": {"furthest_move": "O by 3.03 Å", "move_over_0.5_Å": "5 O, 1 Cl and 1 Ga", "bonds_broken": "4 Ga–O and 2 Zn–O", "bonds_made": "3 Ga–O and 3 Zn–O"}, "saddle": {"its_unstable_mode_moves_most": "O", "its_anions": [{"atom": "Cl", "its_metals_(and_how_many_O_each_has)": "Ga at 2.24 Å (4 O), Ga at 2.58 Å (4 O), Zn at 2.66 Å (4 O)", "Bader_charge_e": -0.68}], "moving_O's_metals": "Ga at 1.83 Å (5 O), Ga at 1.84 Å (4 O), Zn at 2.28 Å (4 O)", "atoms_within_3.5_Å_of_the_moving_O_xyz": "O 0.00 0.00 0.00; Ga 1.07 -0.92 1.16; Ga -1.09 0.87 -1.20; Zn -1.76 0.27 1.43; O -0.64 -1.00 2.21; O -0.72 2.49 -0.41; O -2.68 0.56 -0.24; O 2.83 -0.17 0.44; Cl 1.19 1.17 -2.37; Ga 0.85 2.74 0.46; O 1.78 -2.65 0.98; O 1.80 -0.40 2.87", "imaginary_wavenumber_cm⁻¹": 101}, "end": {"it_is": "a chloride ion", "its_anions": [{"atom": "Cl", "its_metals_(and_how_many_O_each_has)": "Ga at 2.25 Å (4 O), Ga at 2.49 Å (4 O), Zn at 2.84 Å (4 O)", "Bader_charge_e": -0.67}]}, "end_over_the_start_eV": {"r²SCAN": 0.69, "HSE06": 0.65, "DD-PBE0": 0.67, "HISS": 0.72, "HSE06, relaxed": 0.65}, "barrier_eV": {"r²SCAN": 2.38, "HSE06": 2.31, "DD-PBE0": 2.28, "HISS": 2.31, "HSE06, relaxed": 2.31}, "barrier's_range_across_methods": {"eV": 0.1, "percent_of_their_mean": 4}, "zero-point_change_eV": 0.01, "rates": {"100 °C": {"prefactor_THz": 58.0, "log10_of_the_rate_per_second": {"r²SCAN": -18.4, "HSE06": -17.5, "DD-PBE0": -17.1, "HISS": -17.4, "HSE06, relaxed": -17.5}, "range_in_decades": 1.3}, "250 °C": {"prefactor_THz": 73.0, "log10_of_the_rate_per_second": {"r²SCAN": -9.1, "HSE06": -8.4, "DD-PBE0": -8.1, "HISS": -8.4, "HSE06, relaxed": -8.4}, "range_in_decades": 1.0}, "400 °C": {"prefactor_THz": 81.0, "log10_of_the_rate_per_second": {"r²SCAN": -3.9, "HSE06": -3.4, "DD-PBE0": -3.2, "HISS": -3.4, "HSE06, relaxed": -3.4}, "range_in_decades": 0.7}}}], "barriers_of_the_other_hops_that_were_found,_in_r²SCAN_at_the_lower_cutoff_eV": [2.52, 2.99], "notes": ["r²SCAN's search also met a minimum 0.34 eV under the start, with the defect 5.8 Å away and 11 of the atoms moved by over 0.5 Å."]}], "note_on_the_runs": "A run of rough relaxations has up to four, with the time of all and the steps of the longest.", "run_times": ["rough r²SCAN relaxations of a search, in our DFT code, 6 runs (169 atoms): 249 to 733 s each on 4 vCPUs (AMD EPYC).", "rough r²SCAN bands, with their saddles and descents, in our DFT code, 31 runs (169 atoms): 159 to 7,875 s each on 4 vCPUs (AMD EPYC, Intel Xeon).", "r²SCAN saddle search and single point, in our DFT code, 2 runs (169 atoms): 313 to 366 s each on 8 vCPUs (Intel Xeon).", "single points in HSE06, DD-PBE0, HISS, with the search for lower states, in our DFT code, 4 runs (169 atoms): 38 to 57 s each on one H100.", "HSE06 saddle search and single point, in our DFT code, 2 runs (169 atoms): 26 to 36 s each on one H100.", "r²SCAN relaxation and single point, in our DFT code, 2 runs (169 atoms): 285 to 312 s each on 8 vCPUs (Intel Xeon).", "HSE06 relaxation and single point, in our DFT code, 2 runs (169 atoms): 24 to 30 s each on one H100.", "the whole cell's rough r²SCAN force constants, by finite differences, in our DFT code, 4 runs (169 atoms): 174 to 198 s each on one H100.", "single points in r²SCAN, HSE06, DD-PBE0, HISS, with the search for lower states, in our DFT code, 2 runs (169 atoms): 44 to 46 s each on one H100."]}